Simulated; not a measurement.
{"formula": "Fr2Li3Br5", "space_group": "C2/m", "property": "Bader charges", "method": {"name": "r²SCAN+rVV10, with Bader's analysis of the density", "program": "our DFT code", "known_error": "In our tests on over 100 crystals, our DFT code's and VASP's mean charges of an element differed by 0.01 e in the median, and by about 0.3 e at most, in perchlorates, where our DFT code's match a calculation with all the electrons."}, "notes": ["A Bader charge is not an oxidation state: in a salt it's usually smaller, and in an alloy it also counts how the atoms share the space.", "Our own script averages the atoms' charges, and gives any maximum of the density on a bond between two like atoms of a non-metal or metalloid to those atoms.", "The values leave out spin–orbit coupling.", "The remaining notes are on the crystal's structure and ground state.", "Nearly all the compounds of Fr from which the hull is built are copies of like elements' compounds, so a missing competing phase is likelier than usual.", "The gap of a halide in r²SCAN+rVV10 is typically 25 to 35% too narrow, by our tests.", "With spin–orbit coupling a gap in r²SCAN+rVV10 is usually too narrow, so it needn't be nearer the real one than the gap without."], "structure": {"cell": {"a": 15.972, "b": 4.316, "c": 10.03, "beta": 114.79}, "sites": [["Fr", "4i", 0.189, 0, 0.7256], ["Li", "2a", 0, 0, 0], ["Li", "4i", 0.4539, 0, 0.7077], ["Br", "2d", 0, 0.5, 0.5], ["Br", "4i", 0.1294, 0, 0.3001], ["Br", "4i", 0.4036, 0, 0.0607]], "relaxed_in": "r²SCAN+rVV10", "starting_structure": "a guess, made by putting other elements into another crystal's structure, with its cell estimated from like compounds, by learned potentials and a fit to DFT's volumes"}, "values": {"mean_charges_e": {"Fr": 0.85, "Li": 0.9, "Br": -0.88}, "mean_basin_volumes_Å3": {"Fr": 42.4, "Li": 3.9, "Br": 43.2}}, "ground_state": {"method": "r²SCAN+rVV10", "program": "our DFT code", "energy_above_hull_meV_per_atom": 12, "magnetic_order": "none"}, "run_times": {"this_property": ["Our DFT code, r²SCAN+rVV10 single point with Bader charges (10 atoms, 120 k-points): 49 s on 4 vCPUs (Intel Xeon)."]}}